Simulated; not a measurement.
{"formula": "Pd12Au6Sb", "space_group": "R-3", "property": "Bader charges", "method": {"name": "r²SCAN, with Bader's analysis of the density", "program": "our DFT code", "known_error": "In our tests on over 100 crystals, our DFT code's and VASP's mean charges of an element differed by 0.01 e in the median, and by about 0.3 e at most, in perchlorates, where our DFT code's match a calculation with all the electrons."}, "notes": ["A Bader charge is not an oxidation state: in a salt it's usually smaller, and in an alloy it also counts how the atoms share the space.", "Our own script averages the atoms' charges, and gives any maximum of the density on a bond between two like atoms of a non-metal or metalloid to those atoms.", "Electrons between the atoms, as in an electride, count as an atom's unless the density has a maximum there.", "The values leave out spin–orbit coupling."], "structure": {"cell": {"a": 12.294, "c": 6.939}, "sites": [["Pd", "18f", 0.0179, 0.1393, 0.6683], ["Pd", "18f", 0.072, 0.5619, 0.6662], ["Au", "18f", 0.034, 0.2792, 0.3347], ["Sb", "3a", 0, 0, 0]], "relaxed_in": "r²SCAN", "starting_structure": "a guess, made by putting other elements into another crystal's structure, and relaxing or resizing it with learned potentials"}, "values": {"mean_charges_e": {"Pd": -0.01, "Au": -0.11, "Sb": 0.74}, "mean_basin_volumes_Å3": {"Pd": 15.2, "Au": 17.2, "Sb": 16.5}}, "ground_state": {"method": "r²SCAN", "program": "our DFT code", "energy_above_hull_meV_per_atom": 2, "magnetic_order": "none"}, "run_times": {"this_property": ["Our DFT code, r²SCAN single point with Bader charges (19 atoms, 7×7×7 k-mesh): 20 s on 16 vCPUs (AMD EPYC)."]}}